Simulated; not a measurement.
{"material": "P6₃/mmc Ru(0001) on R-3c RhF₃(01-12)", "family": "metals on semiconductors and insulators", "design": {"substrate": "RhF3", "film": "Ru", "fit": 1}, "method": "One abrupt interface between two stoichiometric slabs in vacuum, at 0 K, with the film strained to the substrate. Indices are on the axes of each space group's standard setting. Each crystal was relaxed beforehand in r²SCAN+rVV10 in VASP. The learned potential PET-MAD ranked its faces and endings, and with D3 chose the arrangement, and but for magnetic metals and some other magnets set the film's thinning and inner displacements and each slab's far face, which DFT holds as they are. r²SCAN+rVV10 in our DFT code (PAW, 480 eV, dipole correction) relaxed up to 6 Å on each side of the interface, and the same atoms of each slab alone, for up to three pairs of endings. The values are those of the pair with the highest work of separation less the cost of its two cuts, which is the potential's less what the bare slabs gain in DFT. Band edges are those of the unstrained bulk crystals in HSE06, plus any spin–orbit shift from r²SCAN in VASP, lined up by the atoms' potentials in each slab's middle, and followed to the interface along any field there.", "check_against_measurements": {"summary": "The barriers were compared with published measurements on 249 pairs, whatever face was measured and with a pair's two barriers related by its measured gap, and were 0.45 eV off for electrons and 0.53 for holes (root mean square), with the largest misses on wide gaps. Their differences between two substrates under one metal beat predicting none, though for electrons only narrowly without the gaps of over 5 eV, but those between two metals on one substrate didn't: they were 0.44 eV off against 0.38, though 70% of those measured at 0.2 eV or more had the right sign. The works were compared with those of 62 pairs, mostly from liquid drops on ceramics or glass and then raised by 28% (the median by which the solid metals' calculated surface energies exceed their liquids' measured surface tensions), and were 0.76 J/m² too high on average, most of all on nitrides, SiC and diamond, and their differences were worse than predicting none (1.04 against 0.54 J/m²). The dipole is unchecked. Where two metals' barriers were calculated to differ by 0.65 eV or more, the measured difference was typically a third of that, so a ranking of metals is the calculation's, and may not hold in real contacts. The 25 electron barriers that were calculated at 0.6 eV or less, with 1.5 eV or more for holes, were 0.5 eV too low on average. About a fifth of the library was added after this comparison: most of its magnets, ordered alloys and semimetals, every crystal of over 24 atoms, and those with Pr, Nd or a noble gas. Eleven electron barriers with those metals, seven of them Cr's, were then 0.77 eV off, or 0.43 without Cr on BN, which was 2.2 eV too low. Three more were stopped unfinished.", "properties": {"electron barrier": {"bar": "missed, with an error in a change of substrate of 0.63 eV, against a bar of 0.40 and 1.31 for predicting no change", "least_change_taken_as_resolved": "0.65 eV"}, "hole barrier": {"bar": "missed, with an error in a change of substrate of 0.80 eV, against a bar of 0.40 and 1.71 for predicting no change", "least_change_taken_as_resolved": "0.8 eV"}}, "failed": {"a barrier's change between two metals on one substrate": "an error of 0.44 eV, against a bar of 0.40 and 0.38 for predicting no change", "work of separation": "an error in a change of 1.04 J/m², against a bar of 0.45 and 0.54 for predicting no change"}}, "known_limit": "Against measurements of liquid metals on crystals with a gap, this method's works of separation did worse than predicting no change. They are those of ideal, clean faces, and can be many times the measured ones, above all on diamond, SiC and nitrides. Our DFT code often warns that a k-mesh, which is shifted off Γ, lacks the crystal's symmetry. For 107 bulk crystals with that warning, the HSE06 gaps were within 0.1 eV of VASP's. Its effect on the slabs is untested.", "warnings": ["Nothing tests how far the two crystals would react in time, or whether this interface could be grown. Other faces, endings or oxygen contents can give very different values."], "caution": "Some of these results are doubtful; see the notes after them.", "substrate": {"formula": "RhF3", "space_group": "R-3c", "lattice_lengths_A": [4.837, 4.837, 13.542], "face": "(01-12)", "cells_in_the_ending": 1, "outer_planes_before_relaxing": "F, F₂ at 1.2 Å, Rh₂ at 1.8 Å, F₂ at 2.4 Å (the cut goes through a plane of F₂, and leaves it partly filled, with F)", "on_the_relaxed_bare_face": "each element's outermost atom lies at a depth of 0.0 Å for F and 1.7 Å for Rh", "hse06_gap_eV": 3.2, "r2scan_rvv10_gap_without_spin_orbit_coupling_eV": 1.43, "spin_orbit_coupling_included": true, "bare_ionisation_energy_eV": 9.55, "bare_electron_affinity_eV": 6.35}, "film": {"formula": "Ru", "space_group": "P6_3/mmc", "lattice_lengths_A": [2.699, 2.699, 4.267], "face": "(0001)", "cells_in_the_ending": 1, "outer_planes_before_relaxing": "Ru, Ru at 2.1 Å", "note": "The lattice lengths are the unstrained crystal's, and the bare levels the strained film's.", "bare_work_function_eV": 5.07}, "fit": "4 cells of Ru(0001) on 1 of RhF₃(01-12), with [1-100] along [2-1-10], in 25.7 Å² and 80 atoms; the film is strained by +3.5% and −1.7% in the plane and −0.2% along its normal", "values": {"electron_barrier_eV": 1.67, "hole_barrier_eV": 1.53, "work_of_separation_J_per_m2": 1.92, "shortest_distance_across_A": 1.98, "interface_dipole_eV": -2.94}, "standard_errors": {}, "definitions": {"electron_barrier_eV": "The substrate's conduction edge less the Fermi level.", "hole_barrier_eV": "The Fermi level less the substrate's valence edge.", "work_of_separation_J_per_m2": "The energy to part the interface into two relaxed slabs, with the film still strained.", "shortest_distance_across_A": "The shortest distance between an atom of the substrate and one of the film.", "interface_dipole_eV": "How far joining raises the film's levels against the substrate's, from where a common vacuum level puts them."}, "search": ["the learned potential PET-MAD, with D3's dispersion, relaxed 32 placings, and has a work of separation of 1.73 J/m² for this one", "RhF₃ ends, before relaxing and in one cell of its face, in F, F₂ at 1.2 Å, Rh₂ at 1.8 Å, F₂ at 2.4 Å (the cut goes through a plane of F₂, and leaves it partly filled, with F)", "Ru ends, before relaxing and in one cell of its face, in Ru, Ru at 2.1 Å"], "other_endings": [], "bonding": "shortest distance across 1.98 Å (Ru–F, the film's atom first); contacts within 1.17 times their covalent radii and 0.7 Å of both atoms' shortest: Ru–F 11.7 per nm² at 1.98–2.22 Å, Ru–Rh 3.9 per nm² at 2.94 Å", "structure": {"cell_A": [[4.837, 0.0, 0.0], [0.0, 5.308, 0.0], [0.0, 0.0, 50.4]], "symbols": "F F F Rh Rh F F F F F F Rh Rh F F F F F F Rh Rh F F F F F F Rh Rh F F F F F F Rh Rh F F F F F F Rh Rh F F F F F F Rh Rh F F F Ru Ru Ru Ru Ru Ru Ru Ru Ru Ru Ru Ru Ru Ru Ru Ru Ru Ru Ru Ru Ru Ru Ru Ru", "substrate_atoms": 56, "positions_from_the_learned_potential_A": [[3.96, 2.93, 6.84], [1.49, 3.68, 7.88], [0.72, 1.02, 7.87], [4.74, 2.7, 8.54], [2.31, 0.04, 8.54], [3.14, 1.74, 9.16], [3.96, 4.41, 9.14], [1.56, 5.14, 10.34], [0.8, 2.49, 10.34], [4.04, 0.55, 11.51], [3.22, 3.2, 11.51], [2.42, 4.91, 12.12], [0.0, 2.25, 12.12], [0.79, 3.96, 12.74], [1.63, 1.3, 12.74], [4.0, 2.03, 13.9], [3.25, 4.68, 13.9], [1.63, 2.75, 15.07], [0.79, 0.09, 15.07], [0.0, 1.8, 15.68], [2.42, 4.45, 15.68], [3.21, 0.85, 16.3], [4.05, 3.51, 16.3], [1.58, 4.23, 17.47], [0.84, 1.58, 17.47], [4.05, 4.95, 18.63], [3.21, 2.3, 18.63], [2.42, 4.0, 19.25], [0.0, 1.35, 19.25], [0.79, 3.06, 19.86], [1.63, 0.4, 19.86], [4.0, 1.13, 21.03], [3.25, 3.78, 21.03], [1.63, 1.85, 22.19], [0.79, 4.5, 22.19], [0.0, 0.9, 22.81], [2.42, 3.55, 22.81], [3.21, 5.26, 23.42], [4.05, 2.61, 23.42], [1.58, 3.33, 24.59], [0.84, 0.68, 24.59], [4.05, 4.05, 25.76], [3.21, 1.4, 25.76], [2.44, 3.1, 26.37], [4.83, 0.45, 26.37], [0.8, 2.16, 26.94], [1.64, 4.81, 26.96], [4.0, 0.18, 28.19], [3.32, 2.86, 28.09], [1.61, 1.17, 29.15], [1.13, 3.66, 29.23], [0.26, 5.29, 29.83], [2.55, 2.61, 30.16], [3.84, 4.04, 30.87], [4.1, 1.47, 30.83], [1.65, 5.15, 31.17], [0.12, 0.05, 43.56], [4.11, 1.37, 41.51], [0.1, 0.04, 39.37], [4.11, 1.37, 37.26], [0.07, 0.05, 35.12], [4.09, 1.38, 33.05], [0.12, 2.7, 43.56], [4.11, 4.03, 41.51], [0.1, 2.7, 39.37], [4.11, 4.02, 37.26], [0.09, 2.7, 35.1], [4.07, 4.02, 33.06], [2.54, 1.37, 43.56], [1.69, 2.7, 41.51], [2.52, 1.37, 39.37], [1.68, 2.7, 37.26], [2.52, 1.39, 35.12], [1.72, 2.68, 33.01], [2.54, 4.03, 43.56], [1.69, 0.04, 41.51], [2.52, 4.03, 39.37], [1.69, 0.04, 37.26], [2.51, 4.01, 35.12], [1.66, 0.04, 33.14]], "relaxed_positions_A": [[3.96, 2.93, 6.84], [1.49, 3.68, 7.88], [0.72, 1.02, 7.87], [4.74, 2.7, 8.54], [2.31, 0.04, 8.54], [3.14, 1.74, 9.16], [3.96, 4.41, 9.14], [1.56, 5.14, 10.34], [0.8, 2.49, 10.34], [4.04, 0.55, 11.51], [3.22, 3.2, 11.51], [2.42, 4.91, 12.12], [0.0, 2.25, 12.12], [0.79, 3.96, 12.74], [1.63, 1.3, 12.74], [4.0, 2.03, 13.9], [3.25, 4.68, 13.9], [1.63, 2.75, 15.07], [0.79, 0.09, 15.07], [0.0, 1.8, 15.68], [2.42, 4.45, 15.68], [3.21, 0.85, 16.3], [4.05, 3.51, 16.3], [1.58, 4.23, 17.47], [0.84, 1.58, 17.47], [4.05, 4.95, 18.63], [3.21, 2.3, 18.63], [2.42, 4.0, 19.25], [0.0, 1.35, 19.25], [0.79, 3.06, 19.86], [1.63, 0.4, 19.86], [4.0, 1.13, 21.03], [3.25, 3.78, 21.03], [1.63, 1.85, 22.19], [0.79, 4.5, 22.19], [0.0, 0.9, 22.81], [2.42, 3.55, 22.81], [3.21, 5.26, 23.42], [4.05, 2.61, 23.42], [1.58, 3.33, 24.59], [0.84, 0.68, 24.59], [4.05, 4.05, 25.76], [3.21, 1.4, 25.76], [2.44, 3.1, 26.38], [4.83, 0.45, 26.37], [0.78, 2.17, 26.93], [1.64, 4.82, 26.96], [3.98, 0.19, 28.17], [3.31, 2.87, 28.12], [1.59, 1.19, 29.13], [1.11, 3.66, 29.21], [0.24, 5.29, 29.8], [2.53, 2.62, 30.15], [3.83, 4.05, 30.85], [4.08, 1.47, 30.8], [1.64, 5.15, 31.14], [0.13, 0.03, 43.5], [4.12, 1.36, 41.45], [0.11, 0.03, 39.31], [4.13, 1.36, 37.18], [0.08, 0.03, 35.06], [4.1, 1.37, 33.03], [0.13, 2.69, 43.5], [4.12, 4.01, 41.45], [0.11, 2.68, 39.31], [4.13, 4.01, 37.18], [0.11, 2.69, 35.03], [4.08, 4.01, 33.03], [2.55, 1.36, 43.5], [1.7, 2.69, 41.45], [2.53, 1.36, 39.31], [1.7, 2.68, 37.18], [2.52, 1.37, 35.06], [1.74, 2.66, 32.98], [2.55, 4.01, 43.5], [1.7, 0.03, 41.45], [2.53, 4.01, 39.31], [1.7, 0.03, 37.18], [2.52, 3.99, 35.06], [1.68, 0.02, 33.12]], "largest_force_eV_per_A": 0.045}, "notes_on_the_results": {"warnings": ["The slab of RhF₃ carries a field, by which its levels are put 0.18 eV higher at the interface than in its middle. The values are less sure for that.", "Alone, the slab of RhF₃ has states deep in its gap, as a face that isn't fully reconstructed does. Its bare levels, the dipole and the work may therefore be far from a real surface's, and so may the line-up where the crystals hardly bond."]}, "run_times": ["structure search with the learned potential PET-MAD and D3 (80 atoms): 167 s on 16 vCPUs (Intel Xeon).", "r²SCAN+rVV10 potentials and edges of a bulk crystal in our DFT code (8 atoms): 4 s on 16 vCPUs (AMD EPYC).", "HSE06 band edges of a bulk crystal in our DFT code (8 atoms): 6 s on 16 vCPUs (AMD EPYC).", "r²SCAN+rVV10 relaxation of a slab in our DFT code, 3 runs (24 to 80 atoms): 57 to 614 s each on 16 vCPUs (Intel Xeon).", "r²SCAN+rVV10 single point of a slab in our DFT code, 3 runs (24 to 80 atoms): 33 to 204 s each on 16 vCPUs (Intel Xeon)."]}